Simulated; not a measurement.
{"series": "Local modes of N on a site of O paired with another defect, in rock-salt MgO", "what_changes": "the partner, with the pair's charge", "about": "These values are gathered from the members' own records, and the series may have further members that aren't given here. A pair of members is compared in the methods that have both. The methods disagree on it if two put it in opposite orders, each by more than any stated margin, and it's otherwise too close to tell if one is within that margin. Signs are counted likewise. A percentage is null where the mean size is within the margin. Agreement between methods doesn't show that they're right.", "quantities": [{"quantity": "the harmonic wavenumber of the highest local vibrational mode of the defect's light atoms and their neighbours, in cm⁻¹", "methods_and_checks": ["Plane-wave PAW DFT in VASP, by finite displacements, in cells of 64 to 224 sites. Each method relaxes the defect itself, on one fixed lattice. A mode counts as local only outside the host's phonon bands, so a defect with none may still vibrate faster than one whose mode lies in a gap between them. Another method's value is for the mode that is highest in r²SCAN, though it may not be that method's own highest. It's r²SCAN's value times their ratio, which may be from a smaller cell or fewer k-points. A small v is a vacancy. For modes of heavier atoms, r²SCAN passed a check against 45 measured lines in semiconductors, with none in an oxide. It found no mode for one. Its harmonic values of the rest were 2.0% off on average and 9% at worst, and its changes between defects in one host were 8% off, with the right sign in 269 of the 270 that were over 3%. HSE06 was about 2% off, and PBEsol and RPBE 3 to 4% too low."], "members": [{"member": "N_O–v_Mg(+1)", "note": "In r²SCAN it lies 64% above the host's phonon bands. The light atom with the largest share is N (54%), which is nearest to O at 1.32 Å and Mg at 2.16 Å.", "r²SCAN": 1152.0, "HSE06": 1291.0, "PBEsol": 1147.0, "RPBE": 1094.0}, {"member": "Li_Mg–N_O(+3)", "note": "In r²SCAN it lies 47% above the host's phonon bands. The light atom with the largest share is N (58%), which is nearest to O at 1.38 Å and O at 1.38 Å.", "r²SCAN": 1031.0, "HSE06": 1118.0, "PBEsol": 1013.0, "RPBE": 977.0}, {"member": "B_Mg–N_O(-2)", "note": "In r²SCAN it lies 104% above the host's phonon bands. The light atom with the largest share is N (52%), which is nearest to B at 1.33 Å and Mg at 2.06 Å.", "r²SCAN": 1430.0, "HSE06": 1455.0, "PBEsol": 1349.0, "RPBE": 1340.0}, {"member": "N_O–N_O(+2)", "note": "In r²SCAN it lies 88% above the host's phonon bands. The light atom with the largest share is N (50%), which is nearest to N at 1.31 Å and Mg at 2.01 Å.", "r²SCAN": 1319.0, "HSE06": 1412.0, "PBEsol": 1300.0, "RPBE": 1260.0}, {"member": "N_O–N_O(+3)", "note": "In r²SCAN it lies 161% above the host's phonon bands. The light atom with the largest share is N (51%), which is nearest to N at 1.19 Å and Mg at 2.15 Å.", "r²SCAN": 1836.0, "HSE06": 1968.0, "PBEsol": 1777.0, "RPBE": 1747.0}, {"member": "N_O–N_O(+4)", "note": "In r²SCAN it lies 201% above the host's phonon bands. The light atom with the largest share is N (51%), which is nearest to N at 1.13 Å and Mg at 2.17 Å.", "r²SCAN": 2112.0, "HSE06": 2303.0, "PBEsol": 2034.0, "RPBE": 2005.0}, {"member": "N_O–Na_Mg(+3)", "note": "In r²SCAN it lies 41% above the host's phonon bands. The light atom with the largest share is N (58%), which is nearest to O at 1.39 Å and O at 1.40 Å.", "r²SCAN": 988.0, "HSE06": 1100.0, "PBEsol": 976.0, "RPBE": 937.0}, {"member": "N_O–Na_Mg(+4)", "note": "In r²SCAN it lies 36% above the host's phonon bands. The light atom with the largest share is N (69%), which is nearest to O at 1.43 Å and O at 1.43 Å.", "r²SCAN": 956.0, "HSE06": 1010.0, "PBEsol": 946.0, "RPBE": 922.0}, {"member": "N_O–Sc_Mg(0)", "note": "In r²SCAN it lies 7% above the host's phonon bands. The light atom with the largest share is N (68%), which is nearest to Sc at 2.00 Å and Mg at 2.10 Å.", "r²SCAN": 753.0, "HSE06": 754.0, "PBEsol": 732.0, "RPBE": 743.0}, {"member": "N_O–Ti_Mg(+1)", "note": "In r²SCAN it lies 18% above the host's phonon bands. The light atom with the largest share is N (74%), which is nearest to Ti at 1.81 Å and Mg at 2.15 Å.", "r²SCAN": 831.0, "HSE06": 848.0, "PBEsol": 809.0, "RPBE": 812.0}, {"member": "N_O–Ti_Mg(0)", "note": "In r²SCAN it lies 11% above the host's phonon bands. The light atom with the largest share is N (73%), which is nearest to Ti at 1.89 Å and Mg at 2.12 Å.", "r²SCAN": 780.0, "HSE06": 782.0, "PBEsol": 762.0, "RPBE": 770.0}, {"member": "Ga_Mg–N_O(0)", "note": "In r²SCAN it lies 2% above the host's phonon bands, but so near them that the longest longitudinal optical waves, which the cell lacks, may reach it. The light atom with the largest share is N (70%), which is nearest to Ga at 1.92 Å and Mg at 2.09 Å.", "r²SCAN": 719.0, "HSE06": 723.0, "PBEsol": 700.0, "RPBE": 710.0}], "agreement": {"margin": 10.0, "all methods": {"on_each_member's_sign": {"agree": 12, "disagree": 0}, "on_each_pair's_order": {"agree": 66, "disagree": 0}}, "HSE06 against r²SCAN": {"on_each_member's_sign": {"agree": 12, "disagree": 0}, "on_each_pair's_order": {"agree": 66, "disagree": 0}, "mean_difference": 71.4, "mean_absolute_difference_as_percent_of_the_mean_size": 6.2, "mean_absolute_difference_in_changes_between_members_as_percent_of_their_mean_size": 15.1}, "PBEsol against r²SCAN": {"on_each_member's_sign": {"agree": 12, "disagree": 0}, "on_each_pair's_order": {"agree": 66, "disagree": 0}, "mean_difference": -30.2, "mean_absolute_difference_as_percent_of_the_mean_size": 2.6, "mean_absolute_difference_in_changes_between_members_as_percent_of_their_mean_size": 5.5}, "RPBE against r²SCAN": {"on_each_member's_sign": {"agree": 12, "disagree": 0}, "on_each_pair's_order": {"agree": 66, "disagree": 0}, "mean_difference": -49.2, "mean_absolute_difference_as_percent_of_the_mean_size": 4.2, "mean_absolute_difference_in_changes_between_members_as_percent_of_their_mean_size": 8.0}}}]}